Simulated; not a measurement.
{"formula": "Ir3PdSn4", "space_group": "P2/m", "property": "plasma frequency and Fermi velocity", "method": {"name": "r²SCAN", "program": "The DFT code and BoltzTraP2 26.3.1", "known_error": "In our tests on 28 metals, its plasma frequencies missed the measured ones by 13% in the median and were mostly too high, most of all in the magnets Fe and FeSn, at 1.7 and 2.6 times the measured."}, "notes": ["BoltzTraP2 interpolated the bands from 976 irreducible k-points. The sums over the Fermi surface are at 300 K, without spin–orbit coupling. The plasma frequency is Drude's, unscreened. All electrons are taken to have one mean free path λ, which isn't calculated. Correlations that make electrons heavier are left out."], "structure": {"cell": {"a": 5.619, "b": 4.014, "c": 6.955, "beta": 90.12}, "sites": [["Ir", "1a", 0, 0, 0], ["Ir", "1d", 0.5, 0, 0], ["Ir", "1f", 0, 0.5, 0.5], ["Pd", "1h", 0.5, 0.5, 0.5], ["Sn", "2m", 0.2406, 0, 0.6703], ["Sn", "2n", 0.2474, 0.5, 0.1639]], "relaxed_in": "r²SCAN", "starting_structure": "a guess, made by putting other elements into another crystal's structure, and relaxing or resizing it with learned potentials"}, "values": {"plasma_frequency_eV": 5.87, "rms_fermi_velocity_1e5_m_per_s": 7.95, "resistivity_times_mean_free_path_1e-16_ohm_m2": 12.2, "lowest_plasma_frequency_eV": 4.36, "highest_plasma_frequency_eV": 6.57, "resistivity_times_mean_free_path_along_best_axis_1e-16_ohm_m2": 9.74, "resistivity_times_mean_free_path_along_worst_axis_1e-16_ohm_m2": 19.6}, "ground_state": {"method": "r²SCAN", "program": "dft", "energy_above_hull_meV_per_atom": 0, "magnetic_order": "none"}, "notes_on_the_results": {"notes": ["The plasma frequency is 6.57 eV along b, 6.41 at 2° from the normal to the ab plane and 4.36 at 2° from a, with a root mean square of 5.87. On their own k-mesh, these sums have 0.41 states per eV and atom at the Fermi level.", "The resistivity times λ is 9.74 × 10⁻¹⁶ Ω m² along b, 10.8 at 3° from the normal to the ab plane and 19.6 at 3° from a, with a harmonic mean of 12.2."]}, "run_times": {"this_property": ["r²SCAN single point with band energies, 5 runs (8 atoms, 280 k-points): from 11 s (bands at 140 k-points) to 20 s (bands at 976 k-points) on 16 vCPUs (AMD EPYC), summing to 68 s.", "BoltzTraP2, band interpolation and Boltzmann transport, 3 runs (8 atoms, 6 bands): from 9 s (140 irreducible k-points) to 9 s (976 irreducible k-points) on 4 vCPUs (AMD EPYC), summing to 27 s.", "Together these used 20 vCPU-minutes."]}}